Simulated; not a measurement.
{"series": "The size of Sb on a site of N in crystals with a gap, at the charge +1", "what_changes": "the host", "about": "These values are gathered from the members' own records, and the series may have further members that aren't given here. A pair of members is compared in the methods that have both. The methods disagree on it if two put it in opposite orders, each by more than any stated margin, and it's otherwise too close to tell if one is within that margin. Signs are counted likewise. A percentage is null where the mean size is within the margin. Agreement between methods doesn't show that they're right.", "quantities": [{"quantity": "the relaxation volume with the Fermi level tied to the conduction band's edge, in Å³", "methods_and_checks": ["Plane-wave PAW DFT, from supercells' stresses, with each method on its own lattice. Against measurements, and as a share of their mean size, HSE06 missed the volumes of 12 dopants in Si, Ge, GaAs and diamond by 20% on average, the pressure shifts of 16 levels in Si, Ge, GaAs and InP by 19%, and the traceless dipoles of 6 defects in Si and diamond by 26%, with every clear sign right. Most of those levels' shifts are largely the band's own. No other host was checked, and so no oxide or nitride."], "members": [{"member": "wurtzite AlN", "HSE06": 29.3, "DD-r²SCAN": 29.3, "r²SCAN": 29.6}, {"member": "wurtzite GaN", "HSE06": 29.6, "DD-r²SCAN": 29.3, "r²SCAN": 29.7}], "agreement": {"margin": 0.7, "all methods": {"on_each_member's_sign": {"agree": 2, "disagree": 0}, "on_each_pair's_order": {"agree": 0, "disagree": 0, "too_close_to_tell": 1}}, "DD-r²SCAN against HSE06": {"on_each_member's_sign": {"agree": 2, "disagree": 0}, "on_each_pair's_order": {"agree": 0, "disagree": 0, "too_close_to_tell": 1}, "mean_difference": -0.15, "mean_absolute_difference_as_percent_of_the_mean_size": 0.5, "mean_absolute_difference_in_changes_between_members_as_percent_of_their_mean_size": null}, "r²SCAN against HSE06": {"on_each_member's_sign": {"agree": 2, "disagree": 0}, "on_each_pair's_order": {"agree": 0, "disagree": 0, "too_close_to_tell": 1}, "mean_difference": 0.2, "mean_absolute_difference_as_percent_of_the_mean_size": 0.7, "mean_absolute_difference_in_changes_between_members_as_percent_of_their_mean_size": null}}}]}